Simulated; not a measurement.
{"material": "Fddd TiSi₂(001) on P-3m1 CaMg₂N₂(0001)", "family": "metals on semiconductors and insulators", "design": {"substrate": "CaMg2N2", "film": "TiSi2", "fit": 1}, "method": "One abrupt interface between two stoichiometric slabs in vacuum, at 0 K, with the film strained to the substrate. Indices are on the axes of each space group's standard setting. Each crystal was relaxed beforehand in r²SCAN+rVV10 in VASP. The learned potential PET-MAD ranked its faces and endings, and with D3 chose the arrangement, and but for magnetic metals and some other magnets set the film's thinning and inner displacements and each slab's far face, which DFT holds as they are. r²SCAN+rVV10 in our DFT code (PAW, 480 eV, dipole correction) relaxed up to 6 Å on each side of the interface, and the same atoms of each slab alone, for up to three pairs of endings. The values are those of the pair with the highest work of separation less the cost of its two cuts, which is the potential's less what the bare slabs gain in DFT. Band edges are those of the unstrained bulk crystals in HSE06, plus any spin–orbit shift from r²SCAN in VASP, lined up by the atoms' potentials in each slab's middle, and followed to the interface along any field there.", "check_against_measurements": {"summary": "The barriers were compared with published measurements on 249 pairs, whatever face was measured and with a pair's two barriers related by its measured gap, and were 0.45 eV off for electrons and 0.53 for holes (root mean square), with the largest misses on wide gaps. Their differences between two substrates under one metal beat predicting none, though for electrons only narrowly without the gaps of over 5 eV, but those between two metals on one substrate didn't: they were 0.44 eV off against 0.38, though 70% of those measured at 0.2 eV or more had the right sign. The works were compared with those of 62 pairs, mostly from liquid drops on ceramics or glass and then raised by 28% (the median by which the solid metals' calculated surface energies exceed their liquids' measured surface tensions), and were 0.76 J/m² too high on average, most of all on nitrides, SiC and diamond, and their differences were worse than predicting none (1.04 against 0.54 J/m²). The dipole is unchecked. Where two metals' barriers were calculated to differ by 0.65 eV or more, the measured difference was typically a third of that, so a ranking of metals is the calculation's, and may not hold in real contacts. The 25 electron barriers that were calculated at 0.6 eV or less, with 1.5 eV or more for holes, were 0.5 eV too low on average. About a fifth of the library was added after this comparison: most of its magnets, ordered alloys and semimetals, every crystal of over 24 atoms, and those with Pr, Nd or a noble gas. Eleven electron barriers with those metals, seven of them Cr's, were then 0.77 eV off, or 0.43 without Cr on BN, which was 2.2 eV too low. Three more were stopped unfinished.", "properties": {"electron barrier": {"bar": "missed, with an error in a change of substrate of 0.63 eV, against a bar of 0.40 and 1.31 for predicting no change", "least_change_taken_as_resolved": "0.65 eV"}, "hole barrier": {"bar": "missed, with an error in a change of substrate of 0.80 eV, against a bar of 0.40 and 1.71 for predicting no change", "least_change_taken_as_resolved": "0.8 eV"}}, "failed": {"a barrier's change between two metals on one substrate": "an error of 0.44 eV, against a bar of 0.40 and 0.38 for predicting no change", "work of separation": "an error in a change of 1.04 J/m², against a bar of 0.45 and 0.54 for predicting no change"}}, "known_limit": "Against measurements of liquid metals on crystals with a gap, this method's works of separation did worse than predicting no change. They are those of ideal, clean faces, and can be many times the measured ones, above all on diamond, SiC and nitrides.", "warnings": ["Nothing tests how far the two crystals would react in time, or whether this interface could be grown. Other faces, endings or oxygen contents can give very different values."], "substrate": {"formula": "CaMg2N2", "space_group": "P-3m1", "lattice_lengths_A": [3.523, 3.523, 6.041], "face": "(0001)", "cells_in_the_ending": 1, "outer_planes_before_relaxing": "Mg, N at 0.6 Å, Ca at 2.2 Å", "on_the_relaxed_bare_face": "each element's outermost atom lies at a depth of 0.0 Å for Mg, 0.6 Å for N and 2.2 Å for Ca", "hse06_gap_eV": 3.31, "r2scan_rvv10_gap_without_spin_orbit_coupling_eV": 2.78, "spin_orbit_coupling_included": false, "bare_ionisation_energy_eV": 3.78, "bare_electron_affinity_eV": 0.47}, "film": {"formula": "TiSi2", "space_group": "Fddd", "lattice_lengths_A": [4.777, 8.226, 8.508], "face": "(001)", "cells_in_the_ending": 1, "outer_planes_before_relaxing": "TiSi₂, TiSi₂ at 2.1 Å", "on_the_relaxed_bare_face": "each element's outermost atom lies at a depth of 0.0 Å for Ti and 0.1 Å for Si", "note": "The lattice lengths are the unstrained crystal's, and the bare levels the strained film's.", "bare_work_function_eV": 3.8}, "fit": "4 cells of TiSi₂(001) on 7 of CaMg₂N₂(0001), with [100] along [5-4-10], in 75.2 Å² and 177 atoms; the film is strained by −1.9% and −2.4% in the plane and +1.2% along its normal", "values": {"electron_barrier_eV": 1.5, "hole_barrier_eV": 1.81, "work_of_separation_J_per_m2": 1.28, "shortest_distance_across_A": 1.91, "interface_dipole_eV": 1.83}, "standard_errors": {}, "definitions": {"electron_barrier_eV": "The substrate's conduction edge less the Fermi level.", "hole_barrier_eV": "The Fermi level less the substrate's valence edge.", "work_of_separation_J_per_m2": "The energy to part the interface into two relaxed slabs, with the film still strained.", "shortest_distance_across_A": "The shortest distance between an atom of the substrate and one of the film.", "interface_dipole_eV": "How far joining raises the film's levels against the substrate's, from where a common vacuum level puts them."}, "search": ["the learned potential PET-MAD, with D3's dispersion, relaxed 32 placings, and has a work of separation of 1.64 J/m² for this one", "CaMg₂N₂ ends, before relaxing and in one cell of its face, in Mg, N at 0.6 Å, Ca at 2.2 Å", "TiSi₂ ends, before relaxing and in one cell of its face, in TiSi₂, TiSi₂ at 2.1 Å"], "other_endings": [], "bonding": "shortest distance across 1.91 Å (Ti–N, the film's atom first); contacts within 1.17 times their covalent radii and 0.7 Å of both atoms' shortest: Ti–N 2.7 per nm² at 1.91–1.92 Å, Si–Mg 6.6 per nm² at 2.62–2.92 Å, Ti–Mg 5.3 per nm² at 2.97–3.33 Å", "structure": {"cell_A": [[-1.762, 9.153, 0.0], [-7.046, -6.102, 0.0], [0.0, 0.0, 43.2]], "symbols": "Mg N Ca N Mg Mg N Ca N Mg Mg N Ca N Mg Mg N Ca N Mg Mg N Ca N Mg Mg N Ca N Mg Mg N Ca N Mg Mg N Ca N Mg Mg N Ca N Mg Mg N Ca N Mg Mg N Ca N Mg Mg N Ca N Mg Mg N Ca N Mg Mg N Ca N Mg Mg N Ca N Mg Mg N Ca N Mg Mg N Ca N Mg Mg N Ca N Mg Mg N Ca N Mg Mg N Ca N Mg Mg N Ca N Mg Ti Si Si Ti Si Si Ti Si Si Ti Si Si Ti Si Si Ti Si Si Ti Si Si Ti Si Si Ti Si Si Ti Si Si Ti Si Si Ti Si Si Ti Si Si Ti Si Si Ti Si Si Ti Si Si Ti Si Si Ti Si Si Ti Si Si Ti Si Si Ti Si Si Ti Si Si Ti Si Si Ti Si Si", "substrate_atoms": 105, "positions_from_the_learned_potential_A": [[-3.52, -2.03, 6.65], [-5.28, -1.02, 7.24], [-5.28, -3.05, 8.84], [-3.52, -2.03, 10.47], [-5.28, -1.02, 11.01], [-3.52, -2.03, 12.7], [-5.28, -1.02, 13.26], [-5.28, -3.05, 14.88], [-3.52, -2.03, 16.49], [-5.28, -1.02, 17.05], [-3.53, -2.03, 18.73], [-5.3, -1.01, 19.37], [-5.19, -3.12, 20.89], [-3.55, -2.09, 22.46], [-5.14, -1.16, 23.49], [-5.28, 1.02, 6.65], [-7.05, 2.04, 7.24], [-7.04, 0.0, 8.84], [-5.28, 1.02, 10.47], [-7.05, 2.03, 11.01], [-5.28, 1.02, 12.7], [-7.05, 2.03, 13.26], [-7.05, -0.0, 14.88], [-5.28, 1.02, 16.49], [-7.05, 2.03, 17.05], [-5.26, 1.01, 18.75], [-7.03, 2.0, 19.29], [-7.19, 0.06, 20.84], [-4.99, 1.03, 23.53], [-7.01, 2.07, 23.36], [-1.76, 1.02, 6.65], [-3.52, 2.04, 7.24], [-3.52, 0.0, 8.84], [-1.76, 1.02, 10.47], [-3.52, 2.03, 11.01], [-1.76, 1.02, 12.7], [-3.52, 2.03, 13.26], [-3.52, -0.0, 14.88], [-1.76, 1.02, 16.49], [-3.52, 2.03, 17.05], [-1.75, 1.0, 18.74], [-3.52, 2.04, 19.3], [-3.43, -0.05, 20.97], [-1.71, 1.04, 22.33], [-3.2, 2.23, 23.25], [-3.52, 4.07, 6.65], [-5.28, 5.09, 7.24], [-5.28, 3.06, 8.84], [-3.52, 4.07, 10.47], [-5.28, 5.09, 11.01], [-3.52, 4.07, 12.7], [-5.28, 5.09, 13.26], [-5.28, 3.05, 14.88], [-3.52, 4.07, 16.49], [-5.28, 5.09, 17.05], [-3.51, 4.08, 18.73], [-5.3, 5.08, 19.27], [-5.25, 3.13, 20.86], [-3.51, 4.07, 22.26], [-5.28, 4.94, 23.12], [-7.05, 4.07, 6.65], [-7.05, -4.07, 7.24], [-8.8, 3.06, 8.84], [-7.05, 4.07, 10.47], [-7.05, -4.07, 11.01], [-7.05, 4.07, 12.7], [-7.05, -4.07, 13.26], [0.0, 0.0, 14.88], [-7.05, 4.07, 16.49], [-7.05, -4.07, 17.05], [-7.07, 4.05, 18.73], [-7.04, -4.05, 19.28], [-8.77, 3.07, 20.98], [-7.02, 4.02, 22.36], [-7.06, -4.21, 23.35], [-7.05, -2.03, 6.65], [-1.76, 5.09, 7.24], [-1.75, 3.06, 8.84], [-7.05, -2.03, 10.47], [-1.76, 5.09, 11.01], [-7.05, -2.03, 12.7], [-1.76, 5.09, 13.26], [-1.76, 3.05, 14.88], [-7.05, -2.03, 16.49], [-1.76, 5.09, 17.05], [-7.03, -2.04, 18.74], [-1.73, 5.1, 19.29], [-1.82, 3.0, 20.85], [-7.23, -1.95, 23.52], [-2.03, 5.24, 23.23], [-1.76, 7.12, 6.65], [-1.76, -1.02, 7.24], [-3.52, 6.11, 8.84], [-1.76, 7.12, 10.47], [-1.76, -1.02, 11.01], [-1.76, 7.12, 12.7], [-1.76, -1.02, 13.26], [-3.52, 6.1, 14.88], [-1.76, 7.12, 16.49], [-1.76, -1.02, 17.05], [-1.79, 7.15, 18.72], [-1.79, -1.02, 19.27], [-3.53, 6.12, 20.89], [-1.7, 7.14, 22.38], [-1.75, -1.02, 23.22], [-6.96, 4.29, 36.55], [-4.37, -2.27, 36.48], [-6.92, -2.87, 36.48], [-5.2, 5.82, 34.37], [-5.17, -1.28, 34.37], [-6.11, -3.86, 34.37], [-5.64, -2.57, 32.23], [-1.28, 3.02, 32.23], [-2.95, -2.06, 32.23], [-7.4, -4.09, 30.09], [-4.72, -3.6, 30.14], [-6.56, -1.57, 30.1], [-6.95, 4.28, 28.03], [-4.32, -2.38, 28.07], [-6.93, -2.79, 27.92], [-7.65, -1.9, 25.41], [-5.08, -1.42, 26.09], [-5.99, -3.89, 25.9], [-2.56, 2.77, 36.55], [-1.73, 5.35, 36.48], [-4.27, 4.76, 36.48], [-7.84, -1.81, 34.37], [-2.53, 6.35, 34.37], [-3.47, 3.76, 34.37], [-3.0, 5.06, 32.23], [-5.68, 4.55, 32.23], [-7.36, -0.54, 32.23], [-4.76, 3.52, 30.09], [-2.07, 4.05, 30.11], [-3.92, 6.06, 30.1], [-2.55, 2.78, 27.97], [-1.65, 5.27, 27.9], [-4.23, 4.77, 27.95], [-5.12, 5.9, 25.9], [-2.53, 6.27, 25.81], [-3.45, 3.73, 25.72], [-3.44, 7.34, 36.55], [-0.85, 0.78, 36.48], [-3.39, 0.18, 36.48], [-8.72, 2.77, 34.37], [-1.65, 1.77, 34.37], [-2.59, -0.81, 34.37], [-2.12, 0.48, 32.23], [-4.8, -0.03, 32.23], [-6.48, -5.11, 32.23], [-3.88, -1.03, 30.11], [-1.2, -0.53, 30.1], [-3.04, 1.49, 30.11], [-3.44, 7.34, 27.97], [-0.88, 0.75, 27.96], [-3.47, 0.28, 27.94], [-4.6, 1.15, 25.41], [-1.77, 1.72, 25.78], [-2.58, -0.69, 25.87], [-6.08, -0.28, 36.55], [-5.25, 2.3, 36.48], [-7.8, 1.71, 36.48], [-4.32, 1.24, 34.37], [-6.05, 3.3, 34.37], [-6.99, 0.71, 34.37], [-6.52, 2.01, 32.23], [-2.16, 7.6, 32.23], [-3.84, 2.52, 32.23], [-8.28, 0.47, 30.1], [-5.59, 1.01, 30.11], [-7.46, 3.01, 30.13], [-6.09, -0.27, 27.99], [-5.24, 2.23, 27.89], [-7.82, 1.79, 28.02], [-1.71, 8.88, 25.89], [-6.06, 3.4, 25.82], [-7.19, 0.76, 25.95]], "relaxed_positions_A": [[-3.52, -2.03, 6.65], [-5.28, -1.02, 7.24], [-5.28, -3.05, 8.84], [-3.52, -2.03, 10.47], [-5.28, -1.02, 11.01], [-3.52, -2.03, 12.7], [-5.28, -1.02, 13.26], [-5.28, -3.05, 14.88], [-3.52, -2.03, 16.49], [-5.28, -1.02, 17.05], [-3.53, -2.03, 18.74], [-5.3, -1.01, 19.37], [-5.2, -3.13, 20.9], [-3.56, -2.09, 22.44], [-5.16, -1.16, 23.47], [-5.28, 1.02, 6.65], [-7.05, 2.04, 7.24], [-7.04, 0.0, 8.84], [-5.28, 1.02, 10.47], [-7.05, 2.03, 11.01], [-5.28, 1.02, 12.7], [-7.05, 2.03, 13.26], [-7.05, 0.0, 14.88], [-5.28, 1.02, 16.49], [-7.05, 2.03, 17.05], [-5.27, 1.01, 18.76], [-7.03, 2.0, 19.3], [-7.18, 0.05, 20.85], [-5.03, 1.03, 23.48], [-7.03, 2.08, 23.34], [-1.76, 1.02, 6.65], [-3.52, 2.04, 7.24], [-3.52, 0.0, 8.84], [-1.76, 1.02, 10.47], [-3.52, 2.03, 11.01], [-1.76, 1.02, 12.7], [-3.52, 2.03, 13.26], [-3.52, 0.0, 14.88], [-1.76, 1.02, 16.49], [-3.52, 2.03, 17.05], [-1.75, 1.0, 18.75], [-3.52, 2.04, 19.31], [-3.44, -0.06, 20.99], [-1.71, 1.02, 22.34], [-3.2, 2.23, 23.27], [-3.52, 4.07, 6.65], [-5.28, 5.09, 7.24], [-5.28, 3.06, 8.84], [-3.52, 4.07, 10.47], [-5.28, 5.09, 11.01], [-3.52, 4.07, 12.7], [-5.28, 5.09, 13.26], [-5.28, 3.05, 14.88], [-3.52, 4.07, 16.49], [-5.28, 5.09, 17.05], [-3.52, 4.08, 18.74], [-5.3, 5.08, 19.28], [-5.26, 3.13, 20.88], [-3.51, 4.08, 22.27], [-5.29, 4.94, 23.14], [-7.05, 4.07, 6.65], [-7.05, -4.07, 7.24], [-8.8, 3.06, 8.84], [-7.05, 4.07, 10.47], [-7.05, -4.07, 11.01], [-7.05, 4.07, 12.7], [-7.05, -4.07, 13.26], [0.0, 0.0, 14.88], [-7.05, 4.07, 16.49], [-7.05, -4.07, 17.05], [-7.06, 4.05, 18.74], [-7.04, -4.05, 19.28], [-8.78, 3.06, 20.98], [-7.02, 4.03, 22.33], [-7.04, -4.23, 23.33], [-7.05, -2.03, 6.65], [-1.76, 5.09, 7.24], [-1.75, 3.06, 8.84], [-7.05, -2.03, 10.47], [-1.76, 5.09, 11.01], [-7.05, -2.03, 12.7], [-1.76, 5.09, 13.26], [-1.76, 3.05, 14.88], [-7.05, -2.03, 16.49], [-1.76, 5.09, 17.05], [-7.04, -2.04, 18.74], [-1.74, 5.1, 19.3], [-1.83, 2.99, 20.87], [-7.24, -2.0, 23.49], [-2.03, 5.24, 23.26], [-1.76, 7.12, 6.65], [-1.76, -1.02, 7.24], [-3.52, 6.11, 8.84], [-1.76, 7.12, 10.47], [-1.76, -1.02, 11.01], [-1.76, 7.12, 12.7], [-1.76, -1.02, 13.26], [-3.52, 6.1, 14.88], [-1.76, 7.12, 16.49], [-1.76, -1.02, 17.05], [-1.78, 7.14, 18.73], [-1.79, -1.02, 19.28], [-3.53, 6.11, 20.91], [-1.71, 7.14, 22.38], [-1.76, -1.05, 23.21], [-6.95, 4.31, 36.63], [-4.36, -2.26, 36.56], [-6.9, -2.85, 36.56], [-5.19, 5.84, 34.44], [-5.16, -1.26, 34.45], [-6.1, -3.85, 34.45], [-5.63, -2.55, 32.31], [-1.26, 3.04, 32.31], [-2.94, -2.04, 32.31], [-7.39, -4.08, 30.16], [-4.72, -3.58, 30.22], [-6.55, -1.55, 30.17], [-6.93, 4.3, 28.1], [-4.3, -2.35, 28.11], [-6.92, -2.8, 27.96], [-7.61, -1.98, 25.38], [-5.05, -1.39, 26.09], [-5.97, -3.91, 25.94], [-2.55, 2.78, 36.63], [-1.72, 5.37, 36.56], [-4.26, 4.77, 36.56], [-7.83, -1.79, 34.44], [-2.52, 6.36, 34.45], [-3.46, 3.78, 34.45], [-2.98, 5.07, 32.31], [-5.67, 4.56, 32.31], [-7.35, -0.52, 32.31], [-4.75, 3.54, 30.16], [-2.07, 4.07, 30.19], [-3.89, 6.09, 30.17], [-2.53, 2.8, 28.05], [-1.65, 5.28, 27.97], [-4.24, 4.77, 28.01], [-5.11, 5.91, 25.93], [-2.54, 6.31, 25.86], [-3.44, 3.69, 25.79], [-3.43, 7.36, 36.63], [-0.84, 0.79, 36.56], [-3.38, 0.2, 36.56], [-8.71, 2.79, 34.44], [-1.64, 1.79, 34.45], [-2.58, -0.8, 34.45], [-2.1, 0.5, 32.31], [-4.79, -0.01, 32.31], [-6.46, -5.1, 32.31], [-3.86, -1.02, 30.18], [-1.2, -0.52, 30.17], [-3.02, 1.5, 30.18], [-3.43, 7.36, 28.02], [-0.84, 0.78, 28.02], [-3.44, 0.3, 27.99], [-4.69, 1.15, 25.36], [-1.85, 1.72, 25.85], [-2.58, -0.71, 25.89], [-6.07, -0.27, 36.63], [-5.24, 2.32, 36.56], [-7.78, 1.72, 36.56], [-4.31, 1.26, 34.44], [-6.04, 3.31, 34.45], [-6.98, 0.73, 34.45], [-6.51, 2.02, 32.31], [-2.14, 7.61, 32.31], [-3.82, 2.53, 32.31], [-8.27, 0.49, 30.16], [-5.58, 1.02, 30.18], [-7.43, 3.03, 30.21], [-6.08, -0.26, 28.04], [-5.22, 2.25, 27.95], [-7.8, 1.8, 28.05], [-1.72, 8.9, 25.9], [-6.06, 3.45, 25.82], [-7.24, 0.72, 25.97]], "largest_force_eV_per_A": 0.041}, "run_times": ["structure search with the learned potential PET-MAD and D3 (177 atoms): 234 s on 16 vCPUs (AMD EPYC).", "r²SCAN+rVV10 potentials and edges of a bulk crystal in our DFT code (5 atoms): 5 s on 16 vCPUs (AMD EPYC).", "HSE06 band edges of a bulk crystal in our DFT code (5 atoms): 5 s on 16 vCPUs (AMD EPYC).", "r²SCAN+rVV10 relaxation of a slab in our DFT code, 3 runs (72 to 177 atoms): 79 to 595 s each on 16 vCPUs (Intel Xeon).", "r²SCAN+rVV10 single point of a slab in our DFT code, 3 runs (72 to 177 atoms): 48 to 852 s each on 16 vCPUs (Intel Xeon)."]}